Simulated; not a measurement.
{"property": "ideal tensile strength", "host": "Ge", "host_structure": "diamond-cubic", "load": "tension along [1 1 1]", "guest": "Mg on 1 of 16 Ge sites", "cell": "Ge15Mg", "series": ["The ideal strength of diamond-cubic Ge in tension along [1 1 1], with a guest on 1 of 16 Ge sites", "The ideal strength of diamond-cubic Ge in tension along [1 1 1], by its share of Mg on Ge sites"], "definition": "The crystal is stretched along [1 1 1], which is z, with its atoms and the other five stresses relaxed. The x axis is along [1 -1 0]. The guests form an ordered, neutral superlattice, whether or not so much would dissolve. Its planes of guests can set the peak, so a random solution's strength may be quite different. The ideal strength is the first peak of the true stress against the engineering strain, along a path that keeps the cell's periodicity and the symmetry that the load leaves. It is an upper bound for a crystal with no defects, and real ones usually fail far below it.", "method": "r²SCAN, PBEsol and RPBE each relaxed the crystal and followed its own path, in VASP 6.6.1 (a patched build), in a cell of 16 atoms with 216 k-points and Gaussian smearing of 0.1 eV. All values are from plane waves to 600 eV and the PAW datasets Ge_d_GW and Mg. Stresses were corrected for the basis's Pulay stress. An optimiser of ours relaxed whatever the load's symmetry leaves free, until what was left should change the stress by about 1% or 0.02 GPa, though a point, even the peak, can be some 6% high where the crystal is about to give way. The highest point was then nudged, within that symmetry, and relaxed again more tightly. A fall of under 2% or 0.1 GPa isn't counted as a peak. The peak is the highest calculated point, so its strain can be off by half a step, and its stress can be about 2% low. HSE06 is a single point at r²SCAN's peak, on 8 k-points. Its stress is the slope of its energy along that path, with r²SCAN's change to the finer mesh added, so it only estimates its own peak. The runs had no spin, and at the highest stress a start from parallel moments found no lower state. With no load, the cell was also relaxed from a shake, which found nothing over 0.015 eV lower. It was then relaxed with each unlike bond of the guest pulled open by 1 Å, which found nothing over 0.01 eV lower. The pure host's path, on its own usual k-mesh, was tested near its highest stress, and further back if it was unstable there. The test took the phonons by finite displacements (Phonopy), at the 16 wavevectors of a supercell of 32 atoms with 54 k-points, and long waves in every direction from the elastic constants under that stress. It misses instabilities at other wavevectors, and any that has healed by that strain. Wavevectors are in the conventional cell's reciprocal vectors. Gaps are those on the k-mesh. There is no spin–orbit coupling, zero-point motion or temperature.", "known_errors": "Values of this sort haven't been checked against measurements. In a sample of cases, a finer k-mesh with less smearing moved most peaks by under 1%, but several metals' by up to 7%. Where a curve pauses, the mesh can also decide whether that pause counts as the first peak, and so change the value severalfold. Single points in a second code, our DFT code, on the same structures gave most peak stresses within 2%, and all over 1 GPa within 6%. Where PBEsol's peak was estimated in the same way as HSE06's, as a test, it missed that functional's own by 1% at the median, but by over 10% in a few cases. With free carriers the first slope is less certain than the peak. On the finer mesh with less smearing it rose by 6% with B in Si, though it didn't move with Si in AlN.", "doubts": ["Some of these results are doubtful; see the notes after them."], "peak_stress_GPa": {"r2SCAN": 11.6, "PBEsol": 10.4, "RPBE": 8.67, "HSE06": 11.8}, "agreement": "The methods span 3.13 GPa, or 29% of their mean size.", "strain_at_the_peak_percent": {"r2SCAN": 17.5, "PBEsol": 17.5, "RPBE": 17.5}, "how_the_path_ends": {"r2SCAN, PBEsol and RPBE": "The stress passes through a smooth peak."}, "earlier_instability": "Whether a distortion that the path forbids sets in earlier wasn't tested. In r²SCAN, in the pure host, no tested phonon or long wave is clearly unstable at a strain of 15.0%, where the stress is 98% of its highest.", "pure_host_peak_stress_on_the_same_k_points_GPa": {"r2SCAN": 14.6, "PBEsol": 13.6, "RPBE": 10.9}, "change_from_the_pure_host_percent": {"r2SCAN": -20.5, "PBEsol": -23.2, "RPBE": -20.5}, "agreement_on_the_change": "The methods agree on the sign. They span 2.7 percentage points, or 13% of their mean size.", "unstrained_crystal": {"space_group": "F-43m (216)", "conventional_cell_to_which_the_indices_refer_as_a_mean_over_the_supercell": {"r2SCAN": {"a_ang": 5.734}, "PBEsol": {"a_ang": 5.726}, "RPBE": {"a_ang": 5.874}}, "volume_that_the_guest_adds_good_to_about_1_r2SCAN_ang3": 10.3, "structure_r2SCAN": {"cell_ang": [[-4.054, -2.341, 6.621], [4.054, -2.341, 6.621], [0.0, 4.681, 6.621]], "atoms_ang": ["Ge 0.000 0.000 2.549", "Ge 0.000 2.327 3.320", "Ge 0.000 2.278 5.771", "Ge 2.015 -1.164 3.320", "Ge 1.973 -1.139 5.771", "Ge 2.015 1.164 6.611", "Ge 2.026 1.170 9.104", "Ge -2.015 -1.164 3.320", "Ge -1.973 -1.139 5.771", "Ge -2.015 1.164 6.611", "Ge -2.026 1.170 9.104", "Ge 0.000 -2.327 6.611", "Ge 0.000 -2.340 9.104", "Ge 0.000 0.000 9.931", "Ge 0.000 0.000 12.412", "Mg 0.000 0.000 0.000"]}}, "path_r2SCAN": {"columns": ["strain_percent", "stress_GPa", "energy_meV_per_atom", "volume_change_percent", "strain_along_x_percent", "strain_along_y_percent", "the_Ge–Ge_bond_that_stretches_most_ang", "gap_eV"], "rows": ["0.0 | -0.02 | 0.0 | 0.0 | 0.0 | 0.0 | 2.493 | 0.0", "1.0 | 0.9 | 0.7 | 0.5 | -0.2 | -0.2 | 2.509 | 0.0", "2.5 | 2.17 | 4.1 | 1.2 | -0.7 | -0.7 | 2.533 | 0.0", "5.0 | 4.22 | 15.7 | 2.3 | -1.3 | -1.3 | 2.577 | 0.0", "7.5 | 6.37 | 34.5 | 3.7 | -1.8 | -1.8 | 2.631 | 0.0", "10.0 | 8.48 | 60.8 | 5.4 | -2.1 | -2.1 | 2.694 | 0.0", "12.5 | 10.0 | 93.4 | 7.2 | -2.4 | -2.4 | 2.768 | 0.0", "15.0 | 11.2 | 130.7 | 9.1 | -2.6 | -2.6 | 2.861 | 0.0", "17.5 | 11.6 | 170.6 | 11.0 | -2.8 | -2.8 | 2.98 | 0.0", "20.0 | 11.3 | 210.7 | 12.8 | -3.0 | -3.0 | 3.133 | 0.0"]}, "path_PBEsol_strain_percent_and_stress_GPa": "0.0 0.0; 1.0 0.74; 2.5 1.9; 5.0 3.76; 7.5 5.68; 10.0 7.64; 12.5 9.09; 15.0 10.1; 16.2 10.4; 17.5 10.4; 20.0 10.4; 22.5 10.2; 25.0 9.09", "path_RPBE_strain_percent_and_stress_GPa": "0.0 0.06; 1.0 0.74; 2.5 1.76; 5.0 3.38; 7.5 5.05; 10.0 6.52; 12.5 7.75; 15.0 8.45; 17.5 8.67; 20.0 8.41", "at_the_highest_stress_r2SCAN": {"space_group": "R3m (160)", "stresses_xx_yy_zz_yz_xz_xy_GPa_tension_positive": [-0.03, -0.03, 11.6, 0.0, 0.0, 0.0], "bonds_in_the_cell_with_their_lengths_unstrained_and_here_ang": ["3 Ge–Ge: 2.49 to 2.98", "1 Ge–Ge: 2.48 to 2.80", "3 Ge–Ge: 2.45 to 2.65", "3 Ge–Mg: 2.55 to 2.75", "1 Ge–Mg: 2.55 to 2.67", "6 Ge–Ge: 2.45 to 2.53", "9 Ge–Ge: 2.49 to 2.50", "3 Ge–Ge: 2.48 to 2.48", "3 Ge–Ge: 2.45 to 2.44"], "structure": {"cell_ang": [[-3.94, -2.275, 7.779], [3.94, -2.275, 7.779], [0.0, 4.549, 7.779]], "atoms_ang": ["Ge 0.000 0.000 2.981", "Ge 0.000 2.240 3.958", "Ge 0.000 2.228 6.606", "Ge 1.940 -1.120 3.958", "Ge 1.930 -1.114 6.606", "Ge 1.972 1.139 7.759", "Ge 1.978 1.142 10.739", "Ge -1.940 -1.120 3.958", "Ge -1.930 -1.114 6.606", "Ge -1.972 1.139 7.759", "Ge -1.978 1.142 10.739", "Ge 0.000 -2.277 7.759", "Ge 0.000 -2.284 10.739", "Ge 0.000 0.000 11.702", "Ge 0.000 0.000 14.505", "Mg 0.000 0.000 0.311"]}}, "gaps_there_on_HSE06's_mesh_eV": {"HSE06": 0.0, "r2SCAN": 0.0}, "notes_on_the_results": {"doubts": ["HSE06's estimate is rough, since on its coarser k-mesh the same estimate of r²SCAN's own stress is 20% off."]}, "run_times": ["r²SCAN relaxation of the crystal, in VASP, 2 runs (2 atoms): 35 to 154 s each on 16 vCPUs (AMD EPYC).", "r²SCAN relaxations of the crystal with its guest, in VASP (16 atoms): 4,663 s on 32 vCPUs (AMD EPYC).", "r²SCAN relaxation of the crystal, in VASP (16 atoms): 5,531 s on 32 vCPUs (AMD EPYC).", "r²SCAN relaxations along the path, in VASP, 9 runs (16 atoms): 1,340 to 2,986 s each on 32 vCPUs (AMD EPYC, Intel Xeon).", "r²SCAN relaxations along the path, in VASP, 3 runs (2 atoms): 599 to 1,359 s each on 16 vCPUs (AMD EPYC).", "r²SCAN phonons and stiffness of the unstrained crystal, in VASP (32 atoms): 3,230 s on 32 vCPUs (AMD EPYC).", "r²SCAN phonons and stiffness of the strained crystal, in VASP (32 atoms): 3,542 s on 32 vCPUs (AMD EPYC).", "r²SCAN single point at the peak, and a trial of moments, in VASP (16 atoms): 2,102 s on 32 vCPUs (AMD EPYC).", "HSE06 single point at the peak, in VASP (16 atoms): 2,129 s on 32 vCPUs (AMD EPYC).", "r²SCAN single point at the peak, in VASP (16 atoms): 667 s on 32 vCPUs (AMD EPYC).", "PBEsol relaxation of the crystal, in VASP (16 atoms): 1,013 s on 32 vCPUs (AMD EPYC).", "PBEsol relaxations along the path, in VASP, 7 runs (16 atoms): 1,084 to 1,694 s each on 32 vCPUs (AMD EPYC, Intel Xeon).", "PBEsol relaxation of the crystal, in VASP (2 atoms): 47 s on 16 vCPUs (AMD EPYC).", "PBEsol relaxations along the path, in VASP (2 atoms): 246 s on 16 vCPUs (AMD EPYC).", "RPBE relaxation of the crystal, in VASP (16 atoms): 293 s on 32 vCPUs (AMD EPYC).", "RPBE relaxations along the path, in VASP, 4 runs (16 atoms): 458 to 1,720 s each on 32 vCPUs (AMD EPYC, Intel Xeon).", "RPBE relaxation of the crystal, in VASP (2 atoms): 286 s on 16 vCPUs (AMD EPYC).", "RPBE relaxations along the path, in VASP (2 atoms): 267 s on 16 vCPUs (Intel Xeon)."]}